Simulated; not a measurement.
{"property": "nucleation of a metal on a surface: a small cluster, flat against heaped", "metal": "Cu", "atoms": 2, "substrate": "hydroxylated α-Al₂O₃(0001), with 15.3 bridging OH per nm²", "series": ["Cu clusters on hydroxylated α-Al₂O₃(0001), with 15.3 bridging OH per nm², by the number of atoms", "Clusters of 2 atoms on hydroxylated α-Al₂O₃(0001), with 15.3 bridging OH per nm², by the metal", "Clusters of 2 Cu atoms, by the substrate"], "slab": "The slab was cut from the bulk crystal, with 4 Al–O₃–Al layers, of which the lowest is held. Each outer Al was replaced by three H. Its back is bare and relaxed. Its cell has 154 atoms.", "method": "Plane-wave PAW DFT, with a dipole correction, a 2×2 k-mesh and 0.03 eV of Gaussian smearing, from which the energies are extrapolated to none. r²SCAN+rVV10 (cutoff 570 eV) chose the structures. PBEsol (510 eV) and rev-vdW-DF2 (510 eV) relaxed those again wherever they give a value, with no wider search. All are on r²SCAN+rVV10's lattice. HSE06+D3(BJ) (510 eV) gives single points on r²SCAN+rVV10's structures. In the DFT code each final energy had a search for lower electronic states with collinear spins, which doesn't try every magnetic order. There is no spin–orbit, zero-point or thermal term, and no vibrations were calculated. The free atom is in each method's lowest state, which needn't be the real atom's.", "search": "The learned potentials PET-MAD-S v1.6.0 and PET-OMat-S v1.0.0 (with D3) and a third one relaxed 350 random, grown and altered starts, and any that split or came within 4.3 Å of its periodic image was dropped. r²SCAN+rVV10 at 450 eV on a 1×1 k-mesh shifted off Γ began to relax 11 of their low structures, and went on with 5, of which 3 had the full settings. A potential also chose some of the relaxations' steps, but every structure here ends on DFT's own forces (at most 0.06 eV/Å, or 0.08 in the other relaxed methods). In PBEsol the lone adatom is a lower one, at another site or spin than the one that is printed, from a separate search for its diffusion in the same cell. The clusters had no such search, so that is left out of the agreement on the binding's sign.", "definitions": "A cluster is heaped if an atom sits on top of others, or stands over 1.2 Å above one and clearly further from the slab, so an upright one counts. Any other is called flat, and can be tilted, puckered or even three-dimensional. Either may be a saddle. One under which a bond of the slab has parted counts apart, as reacted. Reactions, alloying and defects weren't searched for. But for their difference, the energies are of the lower of flat and heaped, and a positive binding is a gain.", "known_errors": "This method missed our own marks against measurements. In r²SCAN+rVV10, dimers' binding on metals had a median error of 47% (0.09 eV; always guessing the measured median gives 34%), too strong in 6 of 14, with the right sign in 10 of 11 changes over 0.1 eV. Lone atoms' binding, nearly all on metals, had a median error of 26% (0.53 eV; always guessing the measured median gives 15%), too strong in 21 of 26, with the right sign in 48 of 62 changes over 0.1 eV. Whether the flat cluster of six is the lower gave the observed wetting in 50 of 59 pairs, and wrongly said 'wets' in 9 and 'does not wet' in 0, while guessing that metals alone are wetted gets 50. No nitride, silica or passivated face was among these. A search of twice the effort from another seed, on 25 random pairs of this sort, ended over 0.1 eV lower for 8 of 129 structures and as much higher for 1 (by at most 1.2 eV, or 11% of that one's binding against free atoms). It found 6 forms that the first hadn't, and missed 3. With a denser mesh (and a metal one layer thicker) or a wider sheet, the binding per atom of 12 clusters of four against free atoms moved by at most 0.09 eV (2%). Heaped less flat moved by at most 0.11 eV (10% of its mean size), but for one case whose new search missed the lowest heap, by 2.0 eV.", "doubts": ["Some of these results are doubtful; see the notes after them."], "energies_eV": {"heaped less flat, for the whole cluster (positive if flat is lower)": {"r²SCAN+rVV10": -0.93, "HSE06+D3(BJ)": -0.9}, "binding per atom, against lone adatoms": {"r²SCAN+rVV10": 0.84, "PBEsol": 0.95, "rev-vdW-DF2": 0.93, "HSE06+D3(BJ)": 0.86}, "binding of the last atom, against a lone adatom": {"r²SCAN+rVV10": 1.69, "PBEsol": 1.89, "rev-vdW-DF2": 1.87, "HSE06+D3(BJ)": 1.73}, "energy per atom over the bulk metal": {"r²SCAN+rVV10": 2.19, "PBEsol": 2.14, "rev-vdW-DF2": 1.82}, "binding per atom, against free atoms": {"r²SCAN+rVV10": 1.95, "PBEsol": 1.94, "rev-vdW-DF2": 1.78, "HSE06+D3(BJ)": 1.67}}, "agreement_on_the_sign": {"heaped less flat, for the whole cluster (positive if flat is lower)": "all 2 methods agree", "binding per atom, against lone adatoms": "all 3 methods agree"}, "changes_of_form": ["In PBEsol the flat cluster became heaped.", "In rev-vdW-DF2 the flat cluster became heaped."], "structures_in_r²SCAN+rVV10": {"surface_cell_ang": [[12.58, 0.0], [-6.29, 10.89]], "flat": {"shape": "a line", "raised_atoms": 0, "distances_between_neighbours_ang": [2.22], "each_atom's_nearest_in_the_slab_ang": ["O 2.16, H 2.45", "O 2.15, H 2.41"], "heights_over_the_clean_slab's_highest_atom_but_H_ang": [2.1, 2.09], "largest_move_of_a_slab_atom_but_H_ang": 0.16, "bader_charge_e": -0.01, "atoms'_Hirshfeld_moments_muB": [0.0, 0.0], "moment_of_the_cell_muB": 0.0, "highest_filled_and_lowest_empty_level_on_the_mesh_from_the_vacuum_eV": [-4.02, -2.5], "binding_within_the_cluster_lifted_off_and_frozen_eV": 2.25, "binding_of_that_frozen_cluster_to_the_slab_eV": 0.71, "distance_to_its_periodic_image_ang": 10.5, "atoms_from_its_middle_ang": ["Cu -0.87 0.69 0.01", "Cu 0.87 -0.69 -0.01"], "nearest_slab_atoms_ang": ["O 0.95 -1.04 -2.13", "O -1.02 0.97 -2.13", "H 1.85 1.14 -1.24", "H -0.28 1.62 -2.18", "H 1.33 -1.93 -2.20", "H -2.37 2.72 -1.26", "H -3.46 0.72 -1.24", "H -1.58 -1.90 -1.23", "O 1.78 1.38 -2.17", "H 0.53 -3.30 -1.74", "Al -0.62 -0.59 -3.01", "O -1.77 -1.66 -2.14", "O 3.45 -0.65 -2.12"]}, "heaped": {"shape": "a line", "raised_atoms": 1, "distances_between_neighbours_ang": [2.2], "each_atom's_nearest_in_the_slab_ang": ["O 1.92", "H 3.19, H 3.51"], "heights_over_the_clean_slab's_highest_atom_but_H_ang": [1.86, 3.86], "largest_move_of_a_slab_atom_but_H_ang": 0.08, "bader_charge_e": -0.04, "atoms'_Hirshfeld_moments_muB": [0.0, 0.0], "moment_of_the_cell_muB": 0.0, "highest_filled_and_lowest_empty_level_on_the_mesh_from_the_vacuum_eV": [-4.27, -1.62], "binding_within_the_cluster_lifted_off_and_frozen_eV": 2.26, "binding_of_that_frozen_cluster_to_the_slab_eV": 1.63, "distance_to_its_periodic_image_ang": 11.8, "atoms_from_its_middle_ang": ["Cu 0.45 -0.04 -1.00", "Cu -0.45 0.04 1.00"], "nearest_slab_atoms_ang": ["O 0.94 0.08 -2.86", "H -1.58 -0.12 -1.98", "H -0.57 1.88 -1.98", "H 1.70 0.71 -2.91", "O -1.68 -0.36 -2.92", "H 0.52 -2.85 -2.03", "O -0.76 2.08 -2.91", "O 0.16 -2.57 -2.87", "H 3.00 -1.74 -2.01", "Al 1.29 -1.48 -3.79", "Al -0.53 0.61 -4.11"]}}, "states_in_HSE06+D3(BJ)": {"flat": {"moment_of_the_cell_muB": 0.0, "highest_filled_and_lowest_empty_level_on_the_mesh_from_the_vacuum_eV": [-4.25, -2.13]}, "heaped": {"moment_of_the_cell_muB": 0.0, "highest_filled_and_lowest_empty_level_on_the_mesh_from_the_vacuum_eV": [-4.95, -1.33]}, "clean slab": {"band_edges_from_the_vacuum_on_a_3x3_mesh_through_Gamma_eV": [-6.32, -0.63]}, "D3's_part_of_heaped_less_flat_which_can_jump_with_coordination_eV": 0.2}, "lone_adatom": {"binding_against_the_free_atom_eV": {"r²SCAN+rVV10": 1.1, "PBEsol": 0.99, "rev-vdW-DF2": 0.85, "HSE06+D3(BJ)": 0.81}, "in_r²SCAN+rVV10": {"each_atom's_nearest_in_the_slab_ang": ["O 1.96"], "heights_over_the_clean_slab's_highest_atom_but_H_ang": [1.93], "largest_move_of_a_slab_atom_but_H_ang": 0.07, "bader_charge_e": -0.03, "atoms'_Hirshfeld_moments_muB": [0.8], "moment_of_the_cell_muB": 1.0, "highest_filled_and_lowest_empty_level_on_the_mesh_from_the_vacuum_eV": [-3.99, -2.45]}}, "free_atom's_unpaired_electrons": {"r²SCAN+rVV10": 1.0, "PBEsol": 1.0, "rev-vdW-DF2": 1.0, "HSE06+D3(BJ)": 1.0}, "bulk_metal_cohesive_energy_eV": {"r²SCAN+rVV10": 4.14, "PBEsol": 4.08, "rev-vdW-DF2": 3.6}, "clean_slab_in_r²SCAN+rVV10": {"band_edges_from_the_vacuum_on_a_3x3_mesh_through_Gamma_eV": [-5.57, -0.57]}, "notes_on_the_results": {"doubts": ["Under the flat cluster, a slab atom over 4.5 Å away moved by 1.0 Å, so its energy may include a change of the surface itself.", "The lone adatom is only metastable. A separate search found one that stretches or opens a bond of the surface, and is more strongly bound by 0.23 eV in r²SCAN+rVV10 (17% of its binding)."]}, "run_times": ["relaxations with a learned potential, and not DFT, 5 runs (155 to 156 atoms): 1 to 13 s each on one shared H100.", "search for a cluster's structures on the learned potential PET-MAD-S v1.6.0, 2 runs (155 to 156 atoms): 408 to 634 s each on 8 vCPUs (AMD EPYC, Intel Xeon).", "search for a cluster's structures on the learned potential PET-OMat-S v1.0.0, 2 runs (155 to 156 atoms): 1,193 to 1,624 s each on 8 vCPUs (AMD EPYC).", "r²SCAN+rVV10 points of a first look at a cluster (first steps chosen on PET-MAD-S v1.6.0, corrected to them), in the DFT code, 8 runs (155 to 156 atoms): 118 to 497 s each on 8 vCPUs (AMD EPYC, Intel Xeon).", "r²SCAN+rVV10 points of a first look at a cluster (first steps chosen on PET-OMat-S v1.0.0, corrected to them), in the DFT code, 5 runs (155 to 156 atoms): 125 to 370 s each on 8 vCPUs (AMD EPYC, Intel Xeon).", "r²SCAN+rVV10 points of a first look at a cluster, in the DFT code, 6 runs (155 to 156 atoms): 101 to 326 s each on 8 vCPUs (AMD EPYC, Intel Xeon).", "r²SCAN+rVV10 points that relax a cluster (first steps chosen on PET-MAD-S v1.6.0, corrected to them), in the DFT code, 5 runs (155 to 156 atoms): 42 to 550 s each on 8 vCPUs (AMD EPYC, Intel Xeon).", "r²SCAN+rVV10 points that relax a cluster, in the DFT code, 3 runs (155 to 156 atoms): 57 to 103 s each on 8 vCPUs (AMD EPYC, Intel Xeon).", "r²SCAN+rVV10 points that relax a cluster, with the search for lower states (first steps chosen on PET-MAD-S v1.6.0, corrected to them), in the DFT code, 2 runs (155 to 156 atoms): 490 to 907 s each on 16 vCPUs (AMD EPYC, Intel Xeon).", "r²SCAN+rVV10 points that relax a cluster, with the search for lower states, in the DFT code, 3 runs (155 to 156 atoms): 380 to 1,373 s each on 16 vCPUs (AMD EPYC, Intel Xeon).", "PBEsol points that relax a cluster, with the search for lower states (first steps chosen on PET-MAD-S v1.6.0, corrected to them), in the DFT code, 2 runs (155 to 156 atoms): 258 to 269 s each on 16 vCPUs (Intel Xeon).", "rev-vdW-DF2 points that relax a cluster, with the search for lower states (first steps chosen on PET-MAD-S v1.6.0, corrected to them), in the DFT code, 2 runs (155 to 156 atoms): 361 to 394 s each on 16 vCPUs (AMD EPYC).", "HSE06+D3(BJ) single point of a cluster on its slab, with the search for lower states, in the DFT code, 3 runs (155 to 156 atoms): 45 to 50 s each on one H200.", "r²SCAN+rVV10 single points of a cluster lifted off its slab, with the search for lower states, in the DFT code, 2 runs (2 atoms): 29 to 40 s each on 8 vCPUs (AMD EPYC).", "PBEsol points that relax a cluster, with the search for lower states, in the DFT code (156 atoms): 370 s on 16 vCPUs (Intel Xeon).", "rev-vdW-DF2 points that relax a cluster, with the search for lower states, in the DFT code (156 atoms): 240 s on 16 vCPUs (AMD EPYC).", "r²SCAN+rVV10 relaxation of a clean slab (154 atoms): 156 s on 16 vCPUs (AMD EPYC).", "test of whether clusters break a slab's bonds, on the learned potential PET-MAD-S v1.6.0 (158 atoms): 192 s on 4 vCPUs (Intel Xeon).", "test of whether clusters break a slab's bonds, on the learned potential PET-OMat-S v1.0.0 (158 atoms): 348 s on 4 vCPUs (Intel Xeon).", "drawing of a cluster's random starts, 14 runs (155 to 160 atoms): 2 to 3 s each on 4 vCPUs (AMD EPYC).", "r²SCAN+rVV10 points that relax a cluster (first steps chosen on PET-OMat-S v1.0.0, corrected to them), in the DFT code (155 atoms): 256 s on 8 vCPUs (AMD EPYC).", "PBEsol relaxation of a clean slab, 2 runs (154 atoms): 37 to 89 s each on 16 vCPUs (AMD EPYC).", "rev-vdW-DF2 relaxation of a clean slab, 2 runs (154 atoms): 47 to 117 s each on 16 vCPUs (AMD EPYC).", "r²SCAN+rVV10 single point of a clean slab, with the search for lower states, in the DFT code (154 atoms): 119 s on 16 vCPUs (AMD EPYC).", "r²SCAN+rVV10 states of a free atom in the DFT code (1 atoms): 40 s on 8 vCPUs (AMD EPYC).", "r²SCAN+rVV10 relaxation of a bulk metal in the DFT code (1 atoms): 10 s on 8 vCPUs (AMD EPYC).", "r²SCAN+rVV10 single point of a clean slab, for its band edges, in the DFT code (154 atoms): 10 s on one H200.", "PBEsol single point of a clean slab, with the search for lower states, in the DFT code (154 atoms): 77 s on 16 vCPUs (AMD EPYC).", "PBEsol states of a free atom in the DFT code (1 atoms): 11 s on 8 vCPUs (AMD EPYC).", "PBEsol relaxation of a bulk metal in the DFT code (1 atoms): 8 s on 8 vCPUs (AMD EPYC).", "rev-vdW-DF2 single point of a clean slab, with the search for lower states, in the DFT code (154 atoms): 87 s on 16 vCPUs (AMD EPYC).", "rev-vdW-DF2 states of a free atom in the DFT code (1 atoms): 20 s on 8 vCPUs (AMD EPYC).", "rev-vdW-DF2 relaxation of a bulk metal in the DFT code (1 atoms): 8 s on 8 vCPUs (AMD EPYC).", "HSE06+D3(BJ) single point of a clean slab, with the search for lower states, in the DFT code (154 atoms): 43 s on one H200.", "HSE06+D3(BJ) states of a free atom in the DFT code (1 atoms): 29 s on 8 vCPUs (AMD EPYC).", "HSE06+D3(BJ) single point of a clean slab, for its band edges, in the DFT code (154 atoms): 13 s on one H100."]}